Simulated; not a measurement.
{"material": "R-3m Ba₂NF(0001) on I4₁/amd ZrSiO₄(100)", "family": "junctions of semiconductors and insulators", "design": {"substrate": "ZrSiO4", "film": "Ba2NF", "fit": 1}, "method": "One abrupt interface between two stoichiometric slabs in vacuum, at 0 K, with the film strained to the substrate. Indices are on the axes of each space group's standard setting. Each crystal was relaxed beforehand in r²SCAN+rVV10 in VASP. The learned potential PET-MAD ranked its faces and endings, and with D3 chose the arrangement, and but for magnetic metals and some other magnets set the film's thinning and inner displacements and each slab's far face, which DFT holds as they are. r²SCAN+rVV10 in our DFT code (PAW, 480 eV, dipole correction) relaxed up to 6 Å on each side of the interface, and the same atoms of each slab alone, for up to three pairs of endings. The values are those of the pair with the highest work of separation less the cost of its two cuts, which is the potential's less what the bare slabs gain in DFT. Band edges are those of the unstrained bulk crystals in HSE06, plus any spin–orbit shift from r²SCAN in VASP, lined up by the atoms' potentials in each slab's middle, and followed to the interface along any field there.", "check_against_measurements": {"summary": "The valence offsets were compared with published measurements on 103 pairs, whatever face was measured, and the conduction offsets on 40, many of them derived from measured gaps. They were 0.91 and 0.93 eV off (root mean square). Half of the valence offsets were within 0.38 eV, but 19 missed by over 1 eV, and the worst by 3.9 eV. Sorted afterwards, those with a face that is said to be made neutral by a partly filled plane, or with a warning of a field, did no better than predicting no change, and those with a gap of over 6 eV were about 1.2 eV off. The work and the dipole are unchecked. About a fifth of the library was added after this comparison: most of its magnets, ordered alloys and semimetals, every crystal of over 24 atoms, and those with Pr, Nd or a noble gas.", "properties": {"valence offset": {"bar": "missed, with a mean error in a change of 0.92 eV, against a bar of 0.35 and 1.76 for predicting no change", "least_change_taken_as_resolved": "0.95 eV"}, "conduction offset": {"bar": "missed, with a mean error in a change of 0.70 eV, against a bar of 0.35 and 1.42 for predicting no change", "least_change_taken_as_resolved": "0.95 eV"}}}, "known_limit": "Our DFT code often warns that a k-mesh, which is shifted off Γ, lacks the crystal's symmetry. For 107 bulk crystals with that warning, the HSE06 gaps were within 0.1 eV of VASP's. Its effect on the slabs is untested.", "warnings": ["Nothing tests how far the two crystals would react in time, or whether this interface could be grown. Other faces, endings or oxygen contents can give very different values."], "caution": "Some of these results are doubtful; see the notes after them.", "substrate": {"formula": "ZrSiO4", "space_group": "I4_1/amd", "lattice_lengths_A": [6.605, 6.605, 5.99], "face": "(100)", "cells_in_the_ending": 1, "outer_planes_before_relaxing": "O₂, Zr₂Si₂O₄ at 1.2 Å, O₂ at 2.4 Å", "on_the_relaxed_bare_face": "each element's outermost atom lies at a depth of 0.0 Å for O, 1.1 Å for Si and 1.2 Å for Zr", "hse06_gap_eV": 6.49, "r2scan_rvv10_gap_without_spin_orbit_coupling_eV": 5.27, "spin_orbit_coupling_included": true, "bare_ionisation_energy_eV": 9.0, "bare_electron_affinity_eV": 2.51}, "film": {"formula": "Ba2NF", "space_group": "R-3m", "lattice_lengths_A": [3.977, 3.977, 19.709], "face": "(0001)", "cells_in_the_ending": 2, "outer_planes_before_relaxing": "F, Ba₂ at 1.8 Å", "on_the_relaxed_bare_face": "each element's outermost atom lies at a depth of 0.0 Å for F, 1.3 Å for Ba and 2.7 Å for N", "note": "The lattice lengths are the unstrained crystal's, and the bare levels the strained film's.", "hse06_gap_eV": 1.84, "r2scan_rvv10_gap_without_spin_orbit_coupling_eV": 1.1, "spin_orbit_coupling_included": true, "bare_ionisation_energy_eV": 3.41, "bare_electron_affinity_eV": 1.57}, "fit": "6 cells of Ba₂NF(0001) on 2 of ZrSiO₄(100), with [1-100] along [010], in 79.1 Å² and 240 atoms; the film is strained by +0.4% and −4.1% in the plane and +1.7% along its normal", "values": {"valence_offset_eV": 4.65, "conduction_offset_eV": -0.0, "work_of_separation_J_per_m2": 1.14, "shortest_distance_across_A": 2.03, "interface_dipole_eV": -0.95, "alignment": "between types I and II, as the two conduction edges are nearly level"}, "standard_errors": {}, "definitions": {"valence_offset_eV": "The film's valence edge less the substrate's.", "conduction_offset_eV": "The film's conduction edge less the substrate's.", "work_of_separation_J_per_m2": "The energy to part the interface into two relaxed slabs, with the film still strained.", "shortest_distance_across_A": "The shortest distance between an atom of the substrate and one of the film.", "interface_dipole_eV": "How far joining raises the film's levels against the substrate's, from where a common vacuum level puts them."}, "search": ["the learned potential PET-MAD, with D3's dispersion, relaxed 32 placings, and has a work of separation of 1.30 J/m² for this one", "ZrSiO₄ ends, before relaxing and in one cell of its face, in O₂, Zr₂Si₂O₄ at 1.2 Å, O₂ at 2.4 Å", "Ba₂NF(0001) is made neutral by a partly filled outer plane, and ends, before relaxing and in 2 cells of its face, in F, Ba₂ at 1.8 Å"], "other_endings": [], "bonding": "shortest distance across 2.03 Å (F–Zr, the film's atom first); contacts within 1.17 times their covalent radii and 0.7 Å of both atoms' shortest: F–Zr 2.5 per nm² at 2.03–2.07 Å, Ba–O 7.6 per nm² at 2.81–3.14 Å, Ba–Zr 2.5 per nm² at 4.12–4.19 Å", "structure": {"cell_A": [[0.0, 6.605, 0.0], [-11.979, 0.0, 0.0], [0.0, 0.0, 60.48]], "symbols": "O O Zr Zr Si Si O O O O O O O O Zr Zr Si Si O O O O O O O O Zr Zr Si Si O O O O O O O O Zr Zr Si Si O O O O O O O O Zr Zr Si Si O O O O O O O O Zr Zr Si Si O O O O O O O O Zr Zr Si Si O O O O O O O O Zr Zr Si Si O O O O O O O O Zr Zr Si Si O O O O O O O O Zr Zr Si Si O O O O O O O O Zr Zr Si Si O O O O O O O O Zr Zr Si Si O O O O O O F Ba Ba N N Ba Ba F F Ba Ba N N Ba Ba F F Ba Ba N N Ba Ba F F Ba Ba N N Ba Ba F F Ba Ba N N Ba Ba F F Ba Ba N N Ba Ba F F Ba Ba N N Ba Ba F F Ba Ba N N Ba Ba F F Ba Ba N N Ba Ba F F Ba Ba N N Ba Ba F F Ba Ba N N Ba Ba F F Ba Ba N N Ba Ba F", "substrate_atoms": 144, "positions_from_the_learned_potential_A": [[-1.24, 3.3, 7.24], [-0.26, 6.6, 7.24], [-4.56, 6.6, 8.46], [-2.92, 3.3, 8.46], [-6.02, 3.3, 8.3], [-1.47, 6.6, 8.3], [-4.88, 2.11, 8.29], [-2.6, 1.19, 8.29], [-4.88, 4.49, 8.29], [-2.6, 5.41, 8.28], [-0.49, 6.6, 9.65], [-1.01, 3.3, 9.65], [-4.09, 6.6, 10.5], [-3.4, 3.3, 10.5], [-1.48, 3.3, 11.71], [-6.01, 6.61, 11.71], [-3.0, 6.6, 11.72], [-4.48, 3.3, 11.72], [-1.93, 5.38, 11.72], [-5.55, 4.52, 11.72], [-1.93, 1.22, 11.72], [-5.55, 2.08, 11.72], [-3.42, 3.3, 12.93], [-4.07, 0.0, 12.93], [-1.07, 3.3, 13.8], [-0.42, 0.0, 13.8], [-4.49, 0.0, 15.02], [-2.99, 3.3, 15.02], [-5.99, 3.3, 15.02], [-1.5, 0.0, 15.02], [-4.92, 2.08, 15.02], [-2.57, 1.22, 15.02], [-4.92, 4.52, 15.02], [-2.57, 5.39, 15.02], [-0.42, 0.0, 16.24], [-1.07, 3.3, 16.24], [-4.07, 0.0, 17.1], [-3.42, 3.3, 17.1], [-1.5, 3.3, 18.32], [-5.99, 0.0, 18.32], [-2.99, 0.0, 18.32], [-4.49, 3.3, 18.32], [-1.92, 5.39, 18.32], [-5.57, 4.52, 18.32], [-1.92, 1.22, 18.32], [-5.57, 2.08, 18.32], [-3.42, 3.3, 19.54], [-4.07, 0.0, 19.54], [-1.07, 3.3, 20.41], [-0.42, 0.0, 20.41], [-4.48, 6.6, 21.6], [-3.0, 3.3, 21.61], [-5.98, 3.3, 21.59], [-1.51, 6.6, 21.59], [-4.92, 2.08, 21.65], [-2.57, 1.22, 21.65], [-4.92, 4.52, 21.63], [-2.57, 5.39, 21.64], [-0.43, 6.59, 22.83], [-1.08, 3.31, 22.87], [-4.03, 6.58, 23.77], [-3.46, 3.32, 23.76], [-1.53, 3.3, 24.95], [-5.97, 0.02, 24.93], [-3.0, 0.0, 25.04], [-4.49, 3.33, 25.03], [-1.85, 5.42, 25.14], [-5.63, 4.52, 25.07], [-1.87, 1.2, 25.01], [-5.62, 2.13, 25.07], [-3.43, 3.37, 26.22], [-4.08, 0.05, 26.23], [-7.23, 3.3, 7.24], [-6.25, 6.6, 7.24], [-10.55, 6.6, 8.46], [-8.91, 3.3, 8.46], [-0.03, 3.3, 8.3], [-7.46, 6.6, 8.3], [-10.87, 2.11, 8.29], [-8.59, 1.19, 8.29], [-10.87, 4.49, 8.29], [-8.59, 5.41, 8.28], [-6.48, 6.6, 9.65], [-7.0, 3.3, 9.65], [-10.08, 6.6, 10.5], [-9.39, 3.3, 10.5], [-7.47, 3.3, 11.71], [-0.02, 6.61, 11.71], [-8.99, 6.6, 11.72], [-10.47, 3.3, 11.72], [-7.92, 5.38, 11.72], [-11.54, 4.52, 11.72], [-7.92, 1.22, 11.72], [-11.54, 2.08, 11.72], [-9.41, 3.3, 12.93], [-10.06, 0.0, 12.93], [-7.06, 3.3, 13.8], [-6.41, 0.0, 13.8], [-10.48, 0.0, 15.02], [-8.98, 3.3, 15.02], [0.0, 3.3, 15.02], [-7.49, 0.0, 15.02], [-10.91, 2.08, 15.02], [-8.56, 1.22, 15.02], [-10.91, 4.52, 15.02], [-8.56, 5.39, 15.02], [-6.41, 0.0, 16.24], [-7.06, 3.3, 16.24], [-10.06, 0.0, 17.1], [-9.41, 3.3, 17.1], [-7.49, 3.3, 18.32], [0.0, 0.0, 18.32], [-8.98, 0.0, 18.32], [-10.48, 3.3, 18.32], [-7.91, 5.39, 18.32], [-11.56, 4.52, 18.32], [-7.91, 1.22, 18.32], [-11.56, 2.08, 18.32], [-9.41, 3.3, 19.54], [-10.06, 0.0, 19.54], [-7.06, 3.3, 20.41], [-6.41, 0.0, 20.41], [-10.46, 6.61, 21.56], [-9.01, 3.31, 21.57], [-0.01, 3.3, 21.63], [-7.48, 0.0, 21.63], [-10.92, 2.08, 21.64], [-8.55, 1.22, 21.64], [-10.92, 4.53, 21.63], [-8.55, 5.39, 21.63], [-6.4, 6.6, 22.86], [-7.05, 3.31, 22.81], [-10.05, 0.01, 23.67], [-9.44, 3.33, 23.68], [-7.54, 3.32, 24.76], [-11.91, 0.01, 24.77], [-9.02, 0.03, 24.94], [-10.42, 3.33, 24.99], [-7.96, 5.4, 24.94], [-11.52, 4.53, 24.99], [-7.91, 1.23, 24.89], [-11.51, 2.1, 24.98], [-9.24, 3.28, 26.12], [-10.13, 0.08, 26.13], [-9.01, 5.25, 53.24], [-9.0, 0.9, 51.88], [-7.01, 4.24, 51.94], [-7.02, 6.42, 50.5], [-9.03, 3.08, 50.18], [-7.02, 2.02, 48.8], [-9.01, 5.3, 48.88], [-7.02, 4.24, 46.93], [-9.01, 0.93, 46.93], [-7.02, 6.44, 45.12], [-9.01, 3.14, 45.12], [-9.01, 5.34, 43.59], [-7.02, 2.04, 43.59], [-9.01, 0.93, 42.07], [-7.02, 4.24, 42.07], [-9.01, 3.14, 40.26], [-7.02, 6.44, 40.26], [-9.01, 5.34, 38.44], [-7.02, 2.04, 38.44], [-7.02, 4.24, 36.91], [-9.01, 0.94, 36.91], [-7.02, 6.44, 35.39], [-9.01, 3.14, 35.39], [-7.02, 2.04, 33.58], [-9.01, 5.34, 33.58], [-7.03, 4.27, 31.62], [-9.05, 0.95, 31.62], [-5.0, 3.11, 30.06], [-6.97, 6.53, 30.23], [-4.94, 5.34, 28.63], [-6.93, 2.0, 28.68], [-6.66, 6.55, 26.92], [-1.02, 5.25, 53.24], [-1.02, 0.9, 51.88], [-11.0, 4.24, 51.94], [-11.01, 6.42, 50.5], [-1.04, 3.08, 50.18], [-11.01, 2.02, 48.8], [-1.02, 5.3, 48.88], [-11.01, 4.24, 46.93], [-1.03, 0.93, 46.93], [-11.01, 6.44, 45.12], [-1.03, 3.14, 45.12], [-1.03, 5.34, 43.59], [-11.01, 2.04, 43.59], [-1.03, 0.93, 42.07], [-11.01, 4.24, 42.07], [-1.03, 3.14, 40.26], [-11.01, 6.44, 40.26], [-1.03, 5.34, 38.44], [-11.01, 2.04, 38.44], [-11.01, 4.24, 36.91], [-1.03, 0.94, 36.91], [-11.01, 6.44, 35.39], [-1.03, 3.14, 35.39], [-11.01, 2.04, 33.58], [-1.03, 5.34, 33.58], [-10.98, 4.23, 31.42], [-0.99, 0.94, 31.61], [-8.86, 3.15, 30.04], [-11.02, 6.6, 30.23], [-8.86, 5.34, 28.41], [-10.87, 1.96, 28.36], [-11.01, 4.41, 27.89], [-5.01, 5.25, 53.24], [-5.01, 0.9, 51.88], [-3.01, 4.24, 51.94], [-3.02, 6.42, 50.5], [-5.03, 3.08, 50.18], [-3.02, 2.02, 48.8], [-5.01, 5.3, 48.88], [-3.02, 4.24, 46.93], [-5.02, 0.93, 46.93], [-3.02, 6.44, 45.12], [-5.02, 3.14, 45.12], [-5.02, 5.34, 43.59], [-3.02, 2.04, 43.59], [-5.02, 0.93, 42.07], [-3.02, 4.24, 42.07], [-5.02, 3.14, 40.26], [-3.02, 6.44, 40.26], [-5.02, 5.34, 38.44], [-3.02, 2.04, 38.44], [-3.02, 4.24, 36.91], [-5.02, 0.94, 36.91], [-3.02, 6.44, 35.39], [-5.02, 3.14, 35.39], [-3.02, 2.04, 33.58], [-5.02, 5.34, 33.58], [-3.03, 4.24, 31.7], [-5.0, 0.96, 31.7], [-1.16, 3.23, 30.21], [-3.11, 6.42, 30.17], [-1.2, 5.22, 28.59], [-3.04, 1.98, 28.59], [-1.03, 3.01, 26.95]], "relaxed_positions_A": [[-1.24, 3.3, 7.24], [-0.26, 6.6, 7.24], [-4.56, 6.6, 8.46], [-2.92, 3.3, 8.46], [-6.02, 3.3, 8.3], [-1.47, 6.6, 8.3], [-4.88, 2.11, 8.29], [-2.6, 1.19, 8.29], [-4.88, 4.49, 8.29], [-2.6, 5.41, 8.28], [-0.49, 6.6, 9.65], [-1.01, 3.3, 9.65], [-4.09, 6.6, 10.5], [-3.4, 3.3, 10.5], [-1.48, 3.3, 11.71], [-6.01, 6.61, 11.71], [-3.0, 6.6, 11.72], [-4.48, 3.3, 11.72], [-1.93, 5.38, 11.72], [-5.55, 4.52, 11.72], [-1.93, 1.22, 11.72], [-5.55, 2.08, 11.72], [-3.42, 3.3, 12.93], [-4.07, 0.0, 12.93], [-1.07, 3.3, 13.8], [-0.42, 0.0, 13.8], [-4.49, 0.0, 15.02], [-2.99, 3.3, 15.02], [-5.99, 3.3, 15.02], [-1.5, 0.0, 15.02], [-4.92, 2.08, 15.02], [-2.57, 1.22, 15.02], [-4.92, 4.52, 15.02], [-2.57, 5.39, 15.02], [-0.42, 0.0, 16.24], [-1.07, 3.3, 16.24], [-4.07, 0.0, 17.1], [-3.42, 3.3, 17.1], [-1.5, 3.3, 18.32], [-5.99, 0.0, 18.32], [-2.99, 0.0, 18.32], [-4.49, 3.3, 18.32], [-1.92, 5.39, 18.32], [-5.57, 4.52, 18.32], [-1.92, 1.22, 18.32], [-5.57, 2.08, 18.32], [-3.42, 3.3, 19.54], [-4.07, 0.0, 19.54], [-1.07, 3.3, 20.41], [-0.42, 0.0, 20.41], [-4.48, 6.6, 21.64], [-3.0, 3.3, 21.65], [-5.98, 3.3, 21.61], [-1.5, 6.6, 21.61], [-4.92, 2.08, 21.63], [-2.57, 1.22, 21.63], [-4.92, 4.52, 21.62], [-2.57, 5.38, 21.63], [-0.42, 6.6, 22.83], [-1.09, 3.3, 22.86], [-4.02, 6.58, 23.74], [-3.47, 3.31, 23.73], [-1.53, 3.31, 24.99], [-5.97, 0.02, 24.96], [-3.0, 0.01, 25.03], [-4.5, 3.33, 25.02], [-1.86, 5.42, 25.11], [-5.63, 4.52, 25.03], [-1.88, 1.2, 25.01], [-5.62, 2.13, 25.06], [-3.42, 3.38, 26.19], [-4.1, 0.05, 26.2], [-7.23, 3.3, 7.24], [-6.25, 6.6, 7.24], [-10.55, 6.6, 8.46], [-8.91, 3.3, 8.46], [-0.03, 3.3, 8.3], [-7.46, 6.6, 8.3], [-10.87, 2.11, 8.29], [-8.59, 1.19, 8.29], [-10.87, 4.49, 8.29], [-8.59, 5.41, 8.28], [-6.48, 6.6, 9.65], [-7.0, 3.3, 9.65], [-10.08, 6.6, 10.5], [-9.39, 3.3, 10.5], [-7.47, 3.3, 11.71], [-0.02, 6.61, 11.71], [-8.99, 6.6, 11.72], [-10.47, 3.3, 11.72], [-7.92, 5.38, 11.72], [-11.54, 4.52, 11.72], [-7.92, 1.22, 11.72], [-11.54, 2.08, 11.72], [-9.41, 3.3, 12.93], [-10.06, 0.0, 12.93], [-7.06, 3.3, 13.8], [-6.41, 0.0, 13.8], [-10.48, 0.0, 15.02], [-8.98, 3.3, 15.02], [0.0, 3.3, 15.02], [-7.49, 0.0, 15.02], [-10.91, 2.08, 15.02], [-8.56, 1.22, 15.02], [-10.91, 4.52, 15.02], [-8.56, 5.39, 15.02], [-6.41, 0.0, 16.24], [-7.06, 3.3, 16.24], [-10.06, 0.0, 17.1], [-9.41, 3.3, 17.1], [-7.49, 3.3, 18.32], [0.0, 0.0, 18.32], [-8.98, 0.0, 18.32], [-10.48, 3.3, 18.32], [-7.91, 5.39, 18.32], [-11.56, 4.52, 18.32], [-7.91, 1.22, 18.32], [-11.56, 2.08, 18.32], [-9.41, 3.3, 19.54], [-10.06, 0.0, 19.54], [-7.06, 3.3, 20.41], [-6.41, 0.0, 20.41], [-10.47, 6.61, 21.6], [-9.0, 3.3, 21.61], [-0.01, 3.3, 21.64], [-7.48, 0.0, 21.63], [-10.92, 2.08, 21.62], [-8.55, 1.22, 21.62], [-10.92, 4.52, 21.62], [-8.55, 5.39, 21.62], [-6.39, 6.6, 22.85], [-7.07, 3.31, 22.82], [-10.05, 0.02, 23.67], [-9.44, 3.32, 23.67], [-7.54, 3.32, 24.81], [-11.91, 0.01, 24.84], [-9.02, 0.03, 24.94], [-10.43, 3.32, 24.99], [-7.96, 5.4, 24.92], [-11.53, 4.53, 24.95], [-7.9, 1.22, 24.89], [-11.52, 2.1, 24.98], [-9.22, 3.26, 26.09], [-10.14, 0.08, 26.11], [-9.0, 5.25, 53.12], [-8.99, 0.9, 51.76], [-7.0, 4.23, 51.82], [-7.01, 6.42, 50.38], [-9.01, 3.08, 50.06], [-7.01, 2.02, 48.68], [-9.0, 5.3, 48.76], [-7.01, 4.23, 46.82], [-9.0, 0.93, 46.82], [-7.01, 6.44, 45.0], [-9.0, 3.13, 45.0], [-9.0, 5.34, 43.47], [-7.01, 2.03, 43.47], [-9.0, 0.93, 41.95], [-7.01, 4.23, 41.95], [-9.0, 3.13, 40.14], [-7.01, 6.44, 40.14], [-9.0, 5.34, 38.32], [-7.01, 2.03, 38.32], [-7.01, 4.23, 36.8], [-9.0, 0.93, 36.8], [-7.01, 6.44, 35.27], [-9.0, 3.13, 35.27], [-7.01, 2.03, 33.46], [-9.0, 5.33, 33.46], [-7.0, 4.27, 31.6], [-9.01, 0.95, 31.62], [-5.01, 3.12, 30.05], [-6.94, 6.52, 30.2], [-4.9, 5.35, 28.63], [-6.92, 1.98, 28.66], [-6.67, 6.52, 26.9], [-1.01, 5.25, 53.12], [-1.0, 0.9, 51.76], [-10.99, 4.23, 51.82], [-11.0, 6.42, 50.38], [-1.03, 3.08, 50.06], [-11.0, 2.02, 48.68], [-1.01, 5.3, 48.76], [-11.0, 4.23, 46.82], [-1.02, 0.93, 46.82], [-11.0, 6.44, 45.0], [-1.02, 3.13, 45.0], [-1.02, 5.34, 43.47], [-11.0, 2.03, 43.47], [-1.02, 0.93, 41.95], [-11.0, 4.23, 41.95], [-1.02, 3.13, 40.14], [-11.0, 6.44, 40.14], [-1.02, 5.34, 38.32], [-11.0, 2.03, 38.32], [-11.0, 4.23, 36.8], [-1.02, 0.93, 36.8], [-11.0, 6.44, 35.27], [-1.02, 3.13, 35.27], [-11.0, 2.03, 33.46], [-1.02, 5.33, 33.46], [-10.94, 4.23, 31.49], [-0.96, 0.97, 31.61], [-8.89, 3.13, 29.99], [-11.0, 6.54, 30.21], [-8.87, 5.33, 28.44], [-10.86, 1.98, 28.41], [-11.0, 4.4, 27.71], [-5.0, 5.25, 53.12], [-5.0, 0.9, 51.76], [-3.0, 4.23, 51.82], [-3.01, 6.42, 50.38], [-5.02, 3.08, 50.06], [-3.01, 2.02, 48.68], [-5.0, 5.3, 48.76], [-3.01, 4.23, 46.82], [-5.01, 0.93, 46.82], [-3.01, 6.44, 45.0], [-5.01, 3.13, 45.0], [-5.01, 5.34, 43.47], [-3.01, 2.03, 43.47], [-5.01, 0.93, 41.95], [-3.01, 4.23, 41.95], [-5.01, 3.13, 40.14], [-3.01, 6.44, 40.14], [-5.01, 5.34, 38.32], [-3.01, 2.03, 38.32], [-3.01, 4.23, 36.8], [-5.01, 0.93, 36.8], [-3.01, 6.44, 35.27], [-5.01, 3.13, 35.27], [-3.01, 2.03, 33.46], [-5.01, 5.33, 33.46], [-2.99, 4.27, 31.71], [-4.97, 0.98, 31.71], [-1.11, 3.24, 30.17], [-3.1, 6.44, 30.18], [-1.09, 5.26, 28.63], [-3.01, 2.02, 28.62], [-1.04, 3.02, 26.94]], "largest_force_eV_per_A": 0.065}, "notes_on_the_results": {"warnings": ["Ba₂NF's bare levels, and so the dipole, are those of its partly filled plane, and may be far from a real surface's. So may the line-up, where the crystals hardly bond.", "The joined cell has rearranged, moving an atom of F in Ba₂NF by 2.3 Å, and another search could end elsewhere."]}, "run_times": ["structure search with the learned potential PET-MAD and D3 (240 atoms): 556 s on 16 vCPUs (Intel Xeon).", "r²SCAN+rVV10 potentials and edges of a bulk crystal in our DFT code, 2 runs (4 to 12 atoms): 5 s each on 16 vCPUs (AMD EPYC).", "HSE06 band edges of a bulk crystal in our DFT code, 2 runs (4 to 12 atoms): 5 to 9 s each on 16 vCPUs (AMD EPYC).", "r²SCAN+rVV10 relaxation of a slab in our DFT code, 3 runs (96 to 240 atoms): 251 to 2,675 s each on 16 vCPUs (Intel Xeon).", "r²SCAN+rVV10 single point of a slab in our DFT code, 3 runs (96 to 240 atoms): 45 to 315 s each on 16 vCPUs (AMD EPYC, Intel Xeon)."]}